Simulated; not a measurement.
{"formula": "Ba5Al2S8", "space_group": "Cmce", "property": "band gap", "method": {"name": "HSE06, without phonons or spin–orbit coupling, but for the values that name the coupling", "program": "dft", "known_error": "In our tests on 150 semiconductors to which it gave 1 to 4 eV, HSE06 missed the measured gap by 0.3 eV on average, and was up to about 1 eV too narrow in ionic ones."}, "notes": ["Coordinates of k are in the reciprocal axes of the conventional cell."], "values": {"band_gap_eV": 3.65, "gap_type": "direct", "valence_top_at": "zone-boundary point k = (1, 0, 0)", "conduction_bottom_at": "zone-boundary point k = (1, 0, 0)", "least_direct_gap_eV": 3.65, "band_gap_with_spin_orbit_eV": 3.65}, "structure": {"cell": {"a": 22.409, "b": 12.087, "c": 11.847}, "sites": [["Ba", "8e", 0.25, 0.2439, 0.25], ["Ba", "16g", 0.0978, 0.1599, 0.5057], ["Ba", "16g", 0.1018, 0.007, 0.8428], ["Al", "8d", 0.2504, 0, 0], ["Al", "8f", 0, 0.1863, 0.2322], ["S", "8f", 0, 0.0305, 0.346], ["S", "8f", 0, 0.1455, 0.042], ["S", "16g", 0.0914, 0.2461, 0.7578], ["S", "16g", 0.1877, 0.0005, 0.648], ["S", "16g", 0.1891, 0.1474, 0.0042]], "relaxed_in": "r²SCAN+rVV10", "starting_structure": "a guess, made by putting other elements into another crystal's structure, and relaxing or resizing it with learned potentials"}, "ground_state": {"method": "r²SCAN+rVV10", "program": "dft", "energy_above_hull_meV_per_atom": 0, "band_gap_eV": 3.03, "magnetic_order": "none"}, "notes_on_the_results": {"notes": ["Spin–orbit coupling doesn't change the gap in r²SCAN on this structure, and so is taken not to change HSE06's."]}, "run_times": {"this_property": ["HSE06 single point with band energies (60 atoms, 4 k-points, bands at 3 k-points): 61 s on 32 vCPUs (Intel Xeon).", "r²SCAN single point (60 atoms, 6 k-points): 52 s on 4 vCPUs (Intel Xeon).", "r²SCAN single point (60 atoms, 36 k-points): 29 s on 16 vCPUs (Intel Xeon).", "r²SCAN single point with band energies, 2 runs (60 atoms, 6 k-points): 29 s (bands at 9 k-points) and 89 s (bands at 26 k-points) on 16 vCPUs (Intel Xeon).", "r²SCAN+SOC single point with band energies (60 atoms, 6 k-points, with a search for the band edges over many further k-points): 2.3 min on 16 vCPUs (Intel Xeon).", "Together these used 1.9 vCPU-hours.", "Of these, the runs added for a study of the band edges with spin–orbit coupling (methods run: r²SCAN, r²SCAN+SOC) used 80 vCPU-minutes.", "A calculation may also rest on runs that weren't added for it."]}}